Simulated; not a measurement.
{"formula": "Sr2Mg12Sn7", "space_group": "P-6", "property": "plasma frequency and Fermi velocity", "method": {"name": "r²SCAN", "program": "The DFT code and BoltzTraP2 26.3.1", "known_error": "In our tests on 28 metals, its plasma frequencies missed the measured ones by 13% in the median and were mostly too high, most of all in the magnets Fe and FeSn, at 1.7 and 2.6 times the measured."}, "notes": ["BoltzTraP2 interpolated the bands from 315 irreducible k-points. The sums over the Fermi surface are at 300 K, without spin–orbit coupling. The plasma frequency is Drude's, unscreened. All electrons are taken to have one mean free path λ, which isn't calculated. Correlations that make electrons heavier are left out."], "caution": "The crystal's structure or ground state is in some doubt; see the notes after the results.", "structure": {"cell": {"a": 11.646, "c": 4.554}, "sites": [["Sr", "1a", 0, 0, 0], ["Sr", "1d", "1/3", "2/3", 0.5], ["Mg", "3j", 0.0967, 0.3847, 0], ["Mg", "3j", 0.3878, 0.2139, 0], ["Mg", "3k", 0.0494, 0.7594, 0.5], ["Mg", "3k", 0.5386, 0.1155, 0.5], ["Sn", "1e", "2/3", "1/3", 0], ["Sn", "3j", 0.0811, 0.6241, 0], ["Sn", "3k", 0.2503, 0.0398, 0.5]], "relaxed_in": "r²SCAN", "starting_structure": "a guess, made by putting other elements into another crystal's structure, and relaxing or resizing it with learned potentials"}, "values": {"plasma_frequency_eV": 1.32, "rms_fermi_velocity_1e5_m_per_s": 3.23, "resistivity_times_mean_free_path_1e-16_ohm_m2": 101, "lowest_plasma_frequency_eV": 0.73, "highest_plasma_frequency_eV": 2.04, "resistivity_times_mean_free_path_along_best_axis_1e-16_ohm_m2": 47.6, "resistivity_times_mean_free_path_along_worst_axis_1e-16_ohm_m2": 228}, "ground_state": {"method": "r²SCAN", "program": "dft", "energy_above_hull_meV_per_atom": 4, "magnetic_order": "none"}, "notes_on_the_results": {"notes": ["The plasma frequency is 0.73 eV in the ab plane and 2.04 along c, with a root mean square of 1.32. On their own k-mesh, these sums have 0.16 states per eV and atom at the Fermi level.", "The resistivity times λ is 228 × 10⁻¹⁶ Ω m² in the ab plane and 47.6 along c, with a harmonic mean of 101.", "The remaining notes are on the crystal's structure and ground state.", "Learned potentials relaxed some other structures of this formula and put them higher, and DFT didn't calculate them, so one may still be lower."]}, "run_times": {"this_property": ["r²SCAN single point with band energies, 7 runs (21 atoms, 144 k-points): from 17 s (bands at 64 k-points) to 2.5 min (bands at 320 k-points) on 16 vCPUs, summing to 6.6 min.", "BoltzTraP2, band interpolation and Boltzmann transport, 4 runs (21 atoms, 7 bands): from 2 s (24 irreducible k-points) to 4 s (315 irreducible k-points) on 4 vCPUs (AMD EPYC), summing to 12 s.", "Together these used 1.8 vCPU-hours."]}}